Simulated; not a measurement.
{"material": "P-6m2 WC(11-20) on R-3 NiTiO₃(0001)", "family": "metals on semiconductors and insulators", "design": {"substrate": "NiTiO3", "film": "WC", "fit": 1}, "method": "One abrupt interface between two stoichiometric slabs in vacuum, at 0 K, with the film strained to the substrate. Indices are on the axes of each space group's standard setting. Each crystal was relaxed beforehand in r²SCAN+rVV10 in VASP. The learned potential PET-MAD ranked its faces and endings, and with D3 chose the arrangement, and but for magnetic metals and some other magnets set the film's thinning and inner displacements and each slab's far face, which DFT holds as they are. r²SCAN+rVV10 in our DFT code (PAW, 480 eV, dipole correction) relaxed up to 6 Å on each side of the interface, and the same atoms of each slab alone, for up to three pairs of endings. The values are those of the pair with the highest work of separation less the cost of its two cuts, which is the potential's less what the bare slabs gain in DFT. Band edges are those of the unstrained bulk crystals in HSE06, plus any spin–orbit shift from r²SCAN in VASP, lined up by the atoms' potentials in each slab's middle, and followed to the interface along any field there.", "check_against_measurements": {"summary": "The barriers were compared with published measurements on 249 pairs, whatever face was measured and with a pair's two barriers related by its measured gap, and were 0.45 eV off for electrons and 0.53 for holes (root mean square), with the largest misses on wide gaps. Their differences between two substrates under one metal beat predicting none, though for electrons only narrowly without the gaps of over 5 eV, but those between two metals on one substrate didn't: they were 0.44 eV off against 0.38, though 70% of those measured at 0.2 eV or more had the right sign. The works were compared with those of 62 pairs, mostly from liquid drops on ceramics or glass and then raised by 28% (the median by which the solid metals' calculated surface energies exceed their liquids' measured surface tensions), and were 0.76 J/m² too high on average, most of all on nitrides, SiC and diamond, and their differences were worse than predicting none (1.04 against 0.54 J/m²). The dipole is unchecked. Where two metals' barriers were calculated to differ by 0.65 eV or more, the measured difference was typically a third of that, so a ranking of metals is the calculation's, and may not hold in real contacts. The 25 electron barriers that were calculated at 0.6 eV or less, with 1.5 eV or more for holes, were 0.5 eV too low on average. About a fifth of the library was added after this comparison: most of its magnets, ordered alloys and semimetals, every crystal of over 24 atoms, and those with Pr, Nd or a noble gas. Eleven electron barriers with those metals, seven of them Cr's, were then 0.77 eV off, or 0.43 without Cr on BN, which was 2.2 eV too low. Three more were stopped unfinished.", "properties": {"electron barrier": {"bar": "missed, with an error in a change of substrate of 0.63 eV, against a bar of 0.40 and 1.31 for predicting no change", "least_change_taken_as_resolved": "0.65 eV"}, "hole barrier": {"bar": "missed, with an error in a change of substrate of 0.80 eV, against a bar of 0.40 and 1.71 for predicting no change", "least_change_taken_as_resolved": "0.8 eV"}}, "failed": {"a barrier's change between two metals on one substrate": "an error of 0.44 eV, against a bar of 0.40 and 0.38 for predicting no change", "work of separation": "an error in a change of 1.04 J/m², against a bar of 0.45 and 0.54 for predicting no change"}}, "known_limit": "Against measurements of liquid metals on crystals with a gap, this method's works of separation did worse than predicting no change. They are those of ideal, clean faces, and can be many times the measured ones, above all on diamond, SiC and nitrides. Our DFT code often warns that a k-mesh, which is shifted off Γ, lacks the crystal's symmetry. For 107 bulk crystals with that warning, the HSE06 gaps were within 0.1 eV of VASP's. Its effect on the slabs is untested.", "warnings": ["HSE06 can miss a magnet's gap by over 1 eV. It makes those of iron(III)'s and chromium(III)'s oxides too wide, and those of manganese(II)'s compounds too narrow.", "Nothing tests how far the two crystals would react in time, or whether this interface could be grown. Other faces, endings or oxygen contents can give very different values."], "caution": "Some of these results are doubtful; see the notes after them.", "substrate": {"formula": "NiTiO3", "space_group": "R-3", "lattice_lengths_A": [5.018, 5.018, 13.658], "face": "(0001)", "cells_in_the_ending": 1, "outer_planes_before_relaxing": "Ni, O₃ at 0.9 Å, Ti at 1.7 Å, Ti at 2.4 Å", "on_the_relaxed_bare_face": "each element's outermost atom lies at a depth of 0.0 Å for Ni, 0.5 Å for O and 1.3 Å for Ti", "hse06_gap_eV": 4.17, "r2scan_rvv10_gap_without_spin_orbit_coupling_eV": 2.34, "spin_orbit_coupling_included": false, "bare_ionisation_energy_eV": 6.54, "bare_electron_affinity_eV": 2.37}, "film": {"formula": "WC", "space_group": "P-6m2", "lattice_lengths_A": [2.905, 2.905, 2.833], "face": "(11-20)", "cells_in_the_ending": 1, "outer_planes_before_relaxing": "WC, WC at 1.5 Å, WC at 2.9 Å", "on_the_relaxed_bare_face": "each element's outermost atom lies at a depth of 0.0 Å for W and 0.0 Å for C", "note": "The lattice lengths are the unstrained crystal's, and the bare levels the strained film's.", "bare_work_function_eV": 4.74}, "fit": "3 cells of WC(11-20) on 2 of NiTiO₃(0001), with [1-100] along [2-1-10], in 43.6 Å² and 128 atoms; the film is strained by +2.3% and −0.3% in the plane and −0.6% along its normal", "values": {"electron_barrier_eV": 0.88, "hole_barrier_eV": 3.29, "work_of_separation_J_per_m2": 2.66, "shortest_distance_across_A": 1.98, "interface_dipole_eV": 1.49}, "standard_errors": {"electron_barrier_eV": 0.06, "hole_barrier_eV": 0.06, "interface_dipole_eV": 0.06}, "definitions": {"electron_barrier_eV": "The substrate's conduction edge less the Fermi level.", "hole_barrier_eV": "The Fermi level less the substrate's valence edge.", "work_of_separation_J_per_m2": "The energy to part the interface into two relaxed slabs, with the film still strained.", "shortest_distance_across_A": "The shortest distance between an atom of the substrate and one of the film.", "interface_dipole_eV": "How far joining raises the film's levels against the substrate's, from where a common vacuum level puts them.", "standard_errors": "Rough allowances for tied endings, a field in a slab, charge in r²SCAN's bands or a semimetal's gap on the k-mesh. They aren't statistical, and leave out the method's own error."}, "search": ["the learned potential PET-MAD, with D3's dispersion, relaxed 32 placings, and has a work of separation of 1.89 J/m² for this one", "NiTiO₃ ends, before relaxing and in one cell of its face, in Ni, O₃ at 0.9 Å, Ti at 1.7 Å, Ti at 2.4 Å", "WC ends, before relaxing and in one cell of its face, in WC, WC at 1.5 Å, WC at 2.9 Å", "the potential has no spin, and was given Mg in place of Ni"], "other_endings": [], "bonding": "shortest distance across 1.98 Å (C–Ni, the film's atom first); contacts within 1.17 times their covalent radii and 0.7 Å of both atoms' shortest: C–Ni 4.6 per nm² at 1.98–2.00 Å, W–O 6.9 per nm² at 2.06–2.10 Å, W–Ni 4.6 per nm² at 2.58–2.60 Å", "magnetism": ["bulk NiTiO₃ is antiferromagnetic, with 1.6 µB on Ni, which came lowest from 8 collinear starts in VASP's r²SCAN before it was relaxed, by 3 meV for each magnetic atom; longer and non-collinear orders weren't tried, and the real crystal's may differ", "in our DFT code's spheres, which differ from VASP's, its magnetic atoms nearest the interface have 0.2 µB on Ni, against 1.5 µB on Ni at the bare face; inside the slab they have 1.6 µB on Ni", "NiTiO₃'s cells are counted as magnetic ones, and its slab's moments needn't cancel", "with spins started as in the bulk, the joined cell has −0.6 µB, and its parts 0.0"], "moments_of_the_structures_atoms_bohr_magnetons": [1.53, 0.07, 0.07, 0.07, 0.01, -0.04, -0.07, -0.07, -0.07, -1.63, -1.63, -0.07, -0.07, -0.07, -0.04, 0.04, 0.07, 0.07, 0.07, 1.62, 1.61, 0.07, 0.07, 0.07, 0.05, -0.04, -0.07, -0.08, -0.07, -1.62, -1.58, -0.02, -0.03, -0.08, -0.03, 0.01, -0.0, 0.04, 0.05, 1.55, 1.53, 0.07, 0.07, 0.07, 0.01, -0.04, -0.07, -0.07, -0.07, -1.63, -1.63, -0.07, -0.07, -0.07, -0.04, 0.04, 0.07, 0.07, 0.07, 1.62, 1.61, 0.07, 0.07, 0.07, 0.05, -0.04, -0.07, -0.07, -0.07, -1.61, -1.62, -0.08, -0.07, -0.02, -0.03, -0.0, 0.05, -0.0, -0.0, 0.25, 0.09, -0.03, 0.0, 0.0, -0.0, -0.0, -0.0, 0.0, -0.0, 0.0, 0.0, -0.0, -0.01, 0.01, 0.07, -0.01, 0.09, -0.03, 0.0, 0.0, -0.0, -0.0, -0.0, 0.0, -0.0, 0.0, -0.01, -0.0, 0.01, 0.0, 0.03, -0.02, 0.09, -0.03, 0.0, 0.0, -0.0, -0.0, -0.0, 0.0, -0.0, 0.0, 0.0, -0.0, -0.01, -0.0, 0.07, -0.02], "structure": {"cell_A": [[5.018, 0.0, 0.0], [0.0, 8.692, 0.0], [0.0, 0.0, 43.2]], "symbols": "Ni O O O Ti Ti O O O Ni Ni O O O Ti Ti O O O Ni Ni O O O Ti Ti O O O Ni Ni O O O Ti Ti O O O Ni Ni O O O Ti Ti O O O Ni Ni O O O Ti Ti O O O Ni Ni O O O Ti Ti O O O Ni Ni O O O Ti Ti O O O Ni W C W C W C W C W C W C W C W C W C W C W C W C W C W C W C W C W C W C W C W C W C W C W C W C", "substrate_atoms": 80, "positions_from_the_learned_potential_A": [[2.51, 1.45, 7.29], [1.62, 3.08, 7.65], [4.36, 1.4, 7.64], [4.05, 4.21, 7.64], [5.02, 2.9, 8.48], [5.02, 8.69, 8.98], [0.84, 4.21, 9.85], [0.72, 1.51, 9.85], [3.46, 2.97, 9.85], [2.51, 1.45, 10.81], [5.02, 2.9, 11.34], [1.69, 0.14, 12.28], [1.79, 2.81, 12.28], [4.05, 1.39, 12.28], [2.51, 4.35, 13.08], [2.51, 1.45, 13.69], [0.82, 1.31, 14.49], [3.23, 2.98, 14.49], [3.48, 0.06, 14.49], [0.0, 2.9, 15.43], [5.02, 0.0, 15.89], [4.2, 1.59, 16.83], [4.3, 4.26, 16.83], [1.54, 2.84, 16.83], [2.51, 1.45, 17.63], [5.02, 2.9, 18.24], [3.33, 2.76, 19.04], [3.23, 0.09, 19.04], [0.97, 1.51, 19.04], [2.52, 4.35, 19.94], [2.51, 1.45, 20.35], [1.72, 2.92, 21.53], [4.12, 1.39, 21.58], [4.02, 4.26, 21.49], [0.04, 2.92, 22.4], [5.0, 8.68, 22.88], [0.84, 4.26, 23.5], [0.67, 1.52, 23.59], [3.39, 2.99, 23.81], [2.5, 1.46, 22.98], [5.02, 5.8, 7.29], [4.13, 7.43, 7.65], [1.85, 5.75, 7.64], [1.54, 8.56, 7.64], [2.51, 7.24, 8.48], [2.51, 4.35, 8.98], [3.35, 8.56, 9.85], [3.23, 5.86, 9.85], [0.95, 7.32, 9.85], [5.02, 5.8, 10.81], [2.51, 7.24, 11.34], [4.2, 4.49, 12.28], [4.3, 7.16, 12.28], [1.54, 5.74, 12.28], [0.0, 8.69, 13.08], [5.02, 5.79, 13.69], [3.33, 5.65, 14.49], [0.72, 7.33, 14.49], [0.97, 4.4, 14.49], [2.51, 7.24, 15.43], [2.51, 4.35, 15.89], [1.69, 5.94, 16.83], [1.79, 8.61, 16.83], [4.05, 7.19, 16.83], [0.0, 5.79, 17.63], [2.51, 7.24, 18.24], [0.82, 7.1, 19.04], [0.72, 4.43, 19.04], [3.48, 5.85, 19.04], [5.01, 8.69, 19.97], [5.0, 5.8, 20.52], [4.18, 7.42, 21.49], [1.85, 5.74, 21.44], [1.6, 0.05, 21.54], [2.5, 7.23, 22.34], [2.56, 4.41, 22.86], [3.32, 8.57, 23.8], [3.21, 5.88, 23.81], [0.99, 7.33, 23.55], [0.3, 5.81, 24.47], [0.65, 2.91, 35.91], [2.09, 4.36, 35.89], [3.06, 2.91, 34.64], [4.72, 4.36, 34.6], [0.54, 2.91, 33.14], [2.23, 4.36, 33.14], [3.06, 2.91, 31.71], [4.74, 4.36, 31.7], [0.56, 2.91, 30.24], [2.23, 4.36, 30.25], [3.06, 2.91, 28.81], [4.73, 4.36, 28.82], [0.56, 2.91, 27.33], [2.24, 4.34, 27.34], [3.21, 2.92, 25.92], [4.62, 4.38, 26.09], [0.65, 5.81, 35.91], [2.09, 7.26, 35.89], [3.06, 5.81, 34.64], [4.72, 7.26, 34.6], [0.54, 5.81, 33.14], [2.23, 7.26, 33.14], [3.06, 5.81, 31.71], [4.74, 7.26, 31.7], [0.56, 5.81, 30.24], [2.23, 7.26, 30.25], [3.06, 5.81, 28.82], [4.73, 7.26, 28.82], [0.55, 5.81, 27.34], [2.24, 7.28, 27.34], [3.1, 5.81, 26.02], [4.62, 7.24, 26.09], [0.65, 0.01, 35.91], [2.09, 1.46, 35.89], [3.06, 0.02, 34.64], [4.72, 1.46, 34.6], [0.54, 0.02, 33.14], [2.23, 1.46, 33.14], [3.06, 0.02, 31.71], [4.74, 1.47, 31.7], [0.56, 0.02, 30.24], [2.23, 1.46, 30.25], [3.06, 0.02, 28.81], [4.74, 1.47, 28.81], [0.56, 0.02, 27.33], [2.24, 1.47, 27.29], [3.21, 0.01, 25.93], [4.61, 1.46, 26.12]], "relaxed_positions_A": [[2.51, 1.45, 7.29], [1.62, 3.08, 7.65], [4.36, 1.4, 7.64], [4.05, 4.21, 7.64], [5.02, 2.9, 8.48], [5.02, 8.69, 8.98], [0.84, 4.21, 9.85], [0.72, 1.51, 9.85], [3.46, 2.97, 9.85], [2.51, 1.45, 10.81], [5.02, 2.9, 11.34], [1.69, 0.14, 12.28], [1.79, 2.81, 12.28], [4.05, 1.39, 12.28], [2.51, 4.35, 13.08], [2.51, 1.45, 13.69], [0.82, 1.31, 14.49], [3.23, 2.98, 14.49], [3.48, 0.06, 14.49], [0.0, 2.9, 15.43], [5.02, 0.0, 15.89], [4.2, 1.59, 16.83], [4.3, 4.26, 16.83], [1.54, 2.84, 16.83], [2.51, 1.45, 17.63], [5.02, 2.9, 18.24], [3.33, 2.76, 19.04], [3.23, 0.09, 19.04], [0.97, 1.51, 19.04], [2.53, 4.34, 20.03], [2.52, 1.45, 20.3], [1.72, 2.95, 21.47], [4.19, 1.39, 21.46], [4.03, 4.28, 21.44], [0.04, 2.96, 22.35], [5.06, 8.65, 22.82], [0.79, 4.31, 23.47], [0.73, 1.52, 23.53], [3.43, 2.91, 23.68], [2.52, 1.43, 22.75], [5.02, 5.8, 7.29], [4.13, 7.43, 7.65], [1.85, 5.75, 7.64], [1.54, 8.56, 7.64], [2.51, 7.24, 8.48], [2.51, 4.35, 8.98], [3.35, 8.56, 9.85], [3.23, 5.86, 9.85], [0.95, 7.32, 9.85], [5.02, 5.8, 10.81], [2.51, 7.24, 11.34], [4.2, 4.49, 12.28], [4.3, 7.16, 12.28], [1.54, 5.74, 12.28], [0.0, 8.69, 13.08], [5.02, 5.79, 13.69], [3.33, 5.65, 14.49], [0.72, 7.33, 14.49], [0.97, 4.4, 14.49], [2.51, 7.24, 15.43], [2.51, 4.35, 15.89], [1.69, 5.94, 16.83], [1.79, 8.61, 16.83], [4.05, 7.19, 16.83], [0.0, 5.79, 17.63], [2.51, 7.24, 18.24], [0.82, 7.1, 19.04], [0.72, 4.43, 19.04], [3.48, 5.85, 19.04], [5.0, 8.7, 20.02], [5.01, 5.79, 20.46], [4.2, 7.41, 21.41], [1.82, 5.71, 21.38], [1.6, 0.01, 21.45], [2.51, 7.17, 22.26], [2.52, 4.42, 22.92], [3.34, 8.6, 23.69], [3.23, 5.98, 23.67], [0.99, 7.29, 23.53], [0.38, 5.82, 24.64], [0.66, 2.92, 35.73], [2.1, 4.37, 35.71], [3.06, 2.92, 34.46], [4.72, 4.37, 34.42], [0.55, 2.92, 32.96], [2.23, 4.37, 32.96], [3.07, 2.92, 31.53], [4.75, 4.37, 31.52], [0.57, 2.92, 30.07], [2.23, 4.37, 30.08], [3.07, 2.93, 28.64], [4.74, 4.37, 28.64], [0.56, 2.93, 27.15], [2.25, 4.36, 27.16], [3.14, 2.93, 25.73], [4.63, 4.46, 25.89], [0.66, 5.82, 35.73], [2.1, 7.26, 35.71], [3.06, 5.82, 34.46], [4.72, 7.27, 34.42], [0.55, 5.82, 32.96], [2.23, 7.27, 32.96], [3.07, 5.82, 31.53], [4.75, 7.27, 31.52], [0.56, 5.82, 30.08], [2.23, 7.27, 30.08], [3.07, 5.82, 28.65], [4.74, 7.27, 28.64], [0.53, 5.82, 27.21], [2.26, 7.27, 27.13], [3.05, 5.8, 25.75], [4.65, 7.17, 25.88], [0.66, 0.02, 35.73], [2.1, 1.47, 35.71], [3.06, 0.03, 34.46], [4.72, 1.47, 34.42], [0.55, 0.02, 32.96], [2.23, 1.47, 32.96], [3.07, 0.03, 31.53], [4.75, 1.47, 31.52], [0.57, 0.03, 30.07], [2.24, 1.47, 30.07], [3.08, 0.02, 28.63], [4.74, 1.48, 28.63], [0.56, 0.03, 27.15], [2.25, 1.48, 27.14], [3.17, 0.04, 25.74], [4.61, 1.46, 25.92]], "largest_force_eV_per_A": 0.038}, "notes_on_the_results": {"warnings": ["The slab of NiTiO₃ carries a field, by which its levels are put 0.41 eV lower at the interface than in its middle. The values are less sure for that.", "Of NiTiO₃'s 16 moments, 1 collapsed in the joined cell. No other order was tried, and the values belong to those states.", "The joined cell has rearranged, moving an atom of Ni in NiTiO₃ by 1.8 Å, and another search could end elsewhere."]}, "run_times": ["structure search with the learned potential PET-MAD and D3 (128 atoms): 231 s on 16 vCPUs (AMD EPYC).", "r²SCAN+rVV10 potentials and edges of a bulk crystal in our DFT code (20 atoms): 50 s on 16 vCPUs (Intel Xeon).", "HSE06 band edges of a bulk crystal in our DFT code (20 atoms): 26 s on 60 vCPUs (Intel Xeon).", "r²SCAN+rVV10 relaxation of a slab in our DFT code, 3 runs (48 to 128 atoms): 49 to 2,420 s each on 16 vCPUs (AMD EPYC).", "r²SCAN+rVV10 single point of a slab in our DFT code (128 atoms): 347 s on 60 vCPUs (AMD EPYC).", "r²SCAN+rVV10 single point of a slab in our DFT code, 2 runs (48 to 80 atoms): 36 to 218 s each on 16 vCPUs (AMD EPYC, Intel Xeon)."]}